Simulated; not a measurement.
{"material": "P-43m Cu₃VS₄(110) on Fd-3m Ca₂Nb₂O₇(110)", "family": "junctions of semiconductors and insulators", "design": {"substrate": "Ca2Nb2O7", "film": "Cu3VS4", "fit": 1}, "method": "One abrupt interface between two stoichiometric slabs in vacuum, at 0 K, with the film strained to the substrate. Indices are on the axes of each space group's standard setting. Each crystal was relaxed beforehand in r²SCAN+rVV10 in VASP. The learned potential PET-MAD ranked its faces and endings, and with D3 chose the arrangement, and but for magnetic metals and some other magnets set the film's thinning and inner displacements and each slab's far face, which DFT holds as they are. r²SCAN+rVV10 in our DFT code (PAW, 480 eV, dipole correction) relaxed up to 6 Å on each side of the interface, and the same atoms of each slab alone, for up to three pairs of endings. The values are those of the pair with the highest work of separation less the cost of its two cuts, which is the potential's less what the bare slabs gain in DFT. That pair's bare film is then compared, by its shape, with a table, made once beforehand, of the substrates that this library's calculations relaxed for the same cut of its face. Here the most like of them lies clearly above the lowest in a cell that tiles this one, of those with no more paired anions. So the film is also started from that lowest slab, strained to fit, and relaxed and run in the same way as the search's. It ends 0.22 J/m² lower, so the work of separation, the film's bare levels and the dipole are that film's. The field that carries the film's band edges to the interface in the joined cell is still fitted with the search's own film. Band edges are those of the unstrained bulk crystals in HSE06, plus any spin–orbit shift, lined up by the atoms' potentials in each slab's middle, and followed to the interface along any field there. The spin–orbit shifts of Ca₂Nb₂O₇ and Cu₃VS₄ are from r²SCAN in VASP.", "check_against_measurements": {"summary": "The valence offsets were compared with published measurements on 103 pairs, whatever face was measured, and the conduction offsets on 40, many of them derived from measured gaps. They were 0.91 and 0.93 eV off (root mean square). Half of the valence offsets were within 0.38 eV, but 19 missed by over 1 eV, and the worst by 3.9 eV. Sorted afterwards, those with a face that is said to be made neutral by a partly filled plane, or with a warning of a field, did no better than predicting no change, and those with a gap of over 6 eV were about 1.2 eV off. The work and the dipole are unchecked. About a fifth of the library was added after this comparison: most of its magnets, ordered alloys and semimetals, every crystal of over 24 atoms, and those with Pr, Nd or a noble gas.", "properties": {"valence offset": {"bar": "missed, with a mean error in a change of 0.92 eV, against a bar of 0.35 and 1.76 for predicting no change", "least_change_taken_as_resolved": "0.95 eV"}, "conduction offset": {"bar": "missed, with a mean error in a change of 0.70 eV, against a bar of 0.35 and 1.42 for predicting no change", "least_change_taken_as_resolved": "0.95 eV"}}}, "known_limit": "Our DFT code often warns that a k-mesh, which is shifted off Γ, lacks the crystal's symmetry. For 107 bulk crystals with that warning, the HSE06 gaps were within 0.1 eV of VASP's. Its effect on the slabs is untested.", "warnings": ["Nothing tests how far the two crystals would react in time, or whether this interface could be grown. Other faces, endings or oxygen contents can give very different values."], "caution": "Some of these results are doubtful; see the notes after them.", "substrate": {"formula": "Ca2Nb2O7", "space_group": "Fd-3m", "lattice_lengths_A": [10.415, 10.415, 10.415], "face": "(110)", "cells_in_the_ending": 1, "outer_planes_before_relaxing": "O₂, CaNb at 0.4 Å, O₂ at 0.8 Å, Ca₂Nb₂O₆ at 2.3 Å (the cut goes through a plane of O₄, and leaves it partly filled, with O₂)", "on_the_relaxed_bare_face": "each element's outermost atom lies at a depth of 0.0 Å for O, 0.5 Å for Nb and 0.5 Å for Ca", "hse06_gap_eV": 2.93, "r2scan_rvv10_gap_without_spin_orbit_coupling_eV": 2.0, "spin_orbit_coupling_included": true, "bare_ionisation_energy_eV": 6.07, "bare_electron_affinity_eV": 3.14}, "film": {"formula": "Cu3VS4", "space_group": "P-43m", "lattice_lengths_A": [5.342, 5.342, 5.342], "face": "(110)", "cells_in_the_ending": 1, "outer_planes_before_relaxing": "CuS, CuVS₂ at 1.9 Å (the cut goes through a plane of Cu₂S₂, and leaves it partly filled, with CuS)", "on_the_relaxed_bare_face": "each element's outermost atom lies at a depth of 0.0 Å for S, 1.7 Å for V and 1.7 Å for Cu", "note": "The lattice lengths are the unstrained crystal's, and the bare levels the strained film's.", "hse06_gap_eV": 2.0, "r2scan_rvv10_gap_without_spin_orbit_coupling_eV": 1.19, "spin_orbit_coupling_included": true, "bare_ionisation_energy_eV": 7.15, "bare_electron_affinity_eV": 5.15}, "fit": "2 cells of Cu₃VS₄(110) on 1 of Ca₂Nb₂O₇(110), with [1-10] along [1-10], in 76.7 Å² and 206 atoms; the film is strained by −2.5% and −2.5% in the plane and +2.0% along its normal", "values": {"valence_offset_eV": null, "conduction_offset_eV": null, "work_of_separation_J_per_m2": 0.44, "shortest_distance_across_A": 1.91, "interface_dipole_eV": null, "alignment": null}, "standard_errors": {}, "definitions": {"valence_offset_eV": "The film's valence edge less the substrate's.", "conduction_offset_eV": "The film's conduction edge less the substrate's.", "work_of_separation_J_per_m2": "The energy to part the interface into two relaxed slabs, with the film still strained.", "shortest_distance_across_A": "The shortest distance between an atom of the substrate and one of the film.", "interface_dipole_eV": "How far joining raises the film's levels against the substrate's, from where a common vacuum level puts them."}, "search": ["the learned potential PET-MAD, with D3's dispersion, relaxed 32 placings, and has a work of separation of 0.71 J/m² for this one, against its own bare slabs", "Ca₂Nb₂O₇ ends, before relaxing and in one cell of its face, in O₂, CaNb at 0.4 Å, O₂ at 0.8 Å, Ca₂Nb₂O₆ at 2.3 Å (the cut goes through a plane of O₄, and leaves it partly filled, with O₂)", "Cu₃VS₄ ends, before relaxing and in one cell of its face, in CuS, CuVS₂ at 1.9 Å (the cut goes through a plane of Cu₂S₂, and leaves it partly filled, with CuS)"], "other_endings": [], "bonding": "shortest distance across 1.91 Å (Cu–O, the film's atom first); contacts within 1.17 times their covalent radii and 0.7 Å of both atoms' shortest: Cu–O 2.6 per nm² at 1.91–1.93 Å, S–Nb 1.3 per nm² at 2.56 Å", "structure": {"cell_A": [[7.365, 0.0, 0.0], [0.0, 10.415, 0.0], [0.0, 0.0, 57.6]], "symbols": "O O Ca Nb O O Ca Ca Nb Nb O O O O O O O O O O Ca Ca Nb Nb O O O O Ca Ca Nb Nb O O O O O O O O O O Ca Ca Nb Nb O O O O Ca Ca Nb Nb O O O O O O O O O O Ca Ca Nb Nb O O O O Ca Ca Nb Nb O O O O O O O O O O Ca Ca Nb Nb O O O O Ca Ca Nb Nb O O O O O O O O Ca Nb O O Cu S Cu V S S S Cu Cu S Cu V S S S Cu Cu S Cu V S S S Cu Cu S Cu V S S S Cu Cu S Cu V S S S Cu Cu S Cu V S S S Cu Cu S Cu V S S S Cu Cu S Cu V S S S Cu Cu S Cu V S S S Cu Cu S Cu V S S S Cu Cu S Cu V S S S Cu Cu S Cu V S S S Cu", "substrate_atoms": 110, "positions_from_the_learned_potential_A": [[5.86, 2.87, 6.93], [1.49, 2.87, 6.93], [3.67, 4.01, 7.48], [7.36, 3.79, 7.43], [1.39, 5.42, 7.7], [5.99, 5.42, 7.7], [1.87, 1.32, 9.14], [5.48, 1.32, 9.14], [1.74, 6.42, 9.25], [5.61, 6.42, 9.25], [3.68, 2.78, 9.21], [7.36, 0.31, 9.41], [0.0, 7.29, 9.16], [3.68, 6.15, 8.88], [0.0, 3.28, 9.24], [3.68, 10.12, 9.2], [1.47, 5.23, 10.64], [2.25, 7.93, 10.41], [5.12, 7.93, 10.41], [5.89, 5.23, 10.64], [0.0, 9.17, 10.95], [3.68, 3.81, 11.17], [7.36, 3.81, 11.13], [3.68, 9.24, 10.79], [5.9, 2.68, 11.44], [5.1, 0.07, 11.47], [2.26, 0.07, 11.46], [1.46, 2.67, 11.44], [5.52, 6.51, 12.87], [1.84, 6.51, 12.87], [5.52, 1.3, 12.87], [1.84, 1.3, 12.87], [0.0, 7.81, 12.87], [3.68, 5.21, 12.87], [3.68, 2.01, 12.87], [0.0, 0.6, 12.87], [3.68, 8.41, 12.87], [0.0, 4.61, 12.87], [5.1, 0.0, 14.29], [5.94, 2.6, 14.29], [1.42, 2.6, 14.29], [2.26, 0.0, 14.29], [3.68, 3.91, 14.71], [0.0, 9.11, 14.71], [3.68, 9.11, 14.71], [0.0, 3.91, 14.71], [2.26, 7.81, 15.13], [1.42, 5.21, 15.13], [5.94, 5.21, 15.13], [5.1, 7.81, 15.13], [1.84, 1.3, 16.55], [5.52, 1.3, 16.55], [1.84, 6.51, 16.55], [5.52, 6.51, 16.55], [3.68, 2.6, 16.55], [0.0, 0.0, 16.55], [0.0, 7.22, 16.55], [3.68, 5.8, 16.55], [0.0, 3.2, 16.55], [3.68, 9.82, 16.55], [1.42, 5.21, 17.97], [2.26, 7.81, 17.97], [5.1, 7.81, 17.97], [5.94, 5.21, 17.97], [0.0, 9.11, 18.39], [3.68, 3.91, 18.39], [0.0, 3.91, 18.39], [3.68, 9.11, 18.39], [5.94, 2.6, 18.82], [5.1, 0.0, 18.82], [2.26, 0.0, 18.82], [1.42, 2.6, 18.82], [5.46, 6.67, 20.16], [1.86, 6.63, 20.14], [5.59, 1.22, 20.19], [1.95, 1.28, 20.18], [7.36, 7.89, 20.28], [3.67, 5.28, 20.18], [3.7, 2.07, 20.21], [0.02, 0.65, 20.23], [3.66, 8.49, 20.24], [0.05, 4.7, 20.24], [5.09, 0.08, 21.65], [5.94, 2.66, 21.65], [1.47, 2.67, 21.62], [2.24, 0.07, 21.65], [3.7, 3.85, 21.87], [0.01, 9.19, 22.21], [3.66, 9.3, 22.36], [0.02, 3.81, 21.93], [2.22, 7.98, 22.78], [1.51, 5.27, 22.5], [5.84, 5.26, 22.35], [5.08, 7.95, 22.64], [1.86, 1.42, 23.89], [5.49, 1.35, 23.91], [1.75, 6.45, 23.87], [5.59, 6.41, 23.74], [3.69, 2.85, 23.86], [0.01, 0.35, 23.69], [7.32, 7.27, 23.97], [3.68, 6.19, 24.23], [0.1, 3.42, 23.85], [3.68, 10.17, 23.94], [1.42, 5.55, 25.57], [5.93, 5.24, 25.19], [3.75, 4.02, 25.61], [7.26, 3.76, 25.72], [5.88, 2.64, 25.96], [1.54, 2.84, 26.13], [5.27, 6.0, 50.3], [3.37, 5.01, 50.67], [3.32, 8.85, 48.86], [3.27, 6.25, 48.83], [5.17, 7.53, 48.75], [1.52, 7.48, 48.84], [3.27, 4.98, 47.03], [1.45, 6.32, 46.89], [5.12, 6.26, 46.86], [6.98, 4.98, 46.75], [6.97, 8.84, 44.95], [6.98, 6.23, 44.94], [1.42, 7.5, 44.94], [5.17, 7.49, 44.94], [6.98, 4.98, 43.13], [5.14, 6.28, 43.02], [1.46, 6.28, 43.02], [3.3, 4.98, 42.91], [3.29, 8.84, 41.09], [3.3, 6.23, 41.09], [5.11, 7.5, 41.09], [1.49, 7.49, 41.09], [3.3, 4.98, 39.28], [1.46, 6.28, 39.16], [5.14, 6.28, 39.16], [6.98, 4.98, 39.05], [6.97, 8.84, 37.24], [6.98, 6.23, 37.24], [1.42, 7.5, 37.24], [5.17, 7.49, 37.24], [6.98, 4.98, 35.42], [5.14, 6.28, 35.31], [1.46, 6.28, 35.31], [3.3, 4.98, 35.2], [3.24, 8.84, 33.4], [3.3, 6.24, 33.39], [5.09, 7.54, 33.44], [1.47, 7.46, 33.33], [3.38, 4.99, 31.57], [1.54, 6.27, 31.34], [5.18, 6.4, 31.52], [6.99, 5.05, 31.44], [7.22, 8.8, 29.37], [6.9, 6.2, 29.57], [1.48, 7.22, 29.19], [5.29, 7.59, 29.61], [6.41, 4.85, 27.94], [0.93, 6.02, 27.36], [5.27, 0.79, 50.3], [3.37, 10.22, 50.67], [3.32, 3.65, 48.86], [3.27, 1.04, 48.83], [5.17, 2.32, 48.75], [1.52, 2.27, 48.84], [3.27, 10.19, 47.03], [1.45, 1.11, 46.89], [5.12, 1.06, 46.86], [6.98, 10.19, 46.75], [6.97, 3.63, 44.95], [6.98, 1.02, 44.94], [1.42, 2.29, 44.94], [5.17, 2.29, 44.94], [6.98, 10.19, 43.13], [5.14, 1.07, 43.02], [1.46, 1.07, 43.02], [3.3, 10.19, 42.91], [3.29, 3.63, 41.09], [3.3, 1.02, 41.09], [5.11, 2.29, 41.09], [1.49, 2.29, 41.09], [3.3, 10.19, 39.28], [1.46, 1.07, 39.16], [5.14, 1.07, 39.16], [6.98, 10.19, 39.05], [6.97, 3.63, 37.24], [6.98, 1.02, 37.24], [1.42, 2.29, 37.24], [5.17, 2.29, 37.24], [6.98, 10.19, 35.42], [5.14, 1.07, 35.31], [1.46, 1.07, 35.31], [3.3, 10.19, 35.2], [3.34, 3.63, 33.38], [3.31, 1.02, 33.38], [5.14, 2.26, 33.37], [1.51, 2.3, 33.39], [3.28, 10.17, 31.59], [1.44, 1.07, 31.48], [5.19, 0.97, 31.47], [7.05, 10.08, 31.29], [6.75, 3.57, 29.77], [6.98, 0.98, 29.51], [1.33, 2.39, 29.65], [5.11, 2.07, 29.51], [7.16, 10.28, 27.66], [1.08, 1.66, 27.52]], "relaxed_positions_A": [[5.86, 2.87, 6.93], [1.49, 2.87, 6.93], [3.67, 4.01, 7.48], [7.36, 3.79, 7.43], [1.39, 5.42, 7.7], [5.99, 5.42, 7.7], [1.87, 1.32, 9.14], [5.48, 1.32, 9.14], [1.74, 6.42, 9.25], [5.61, 6.42, 9.25], [3.68, 2.78, 9.21], [7.36, 0.31, 9.41], [0.0, 7.29, 9.16], [3.68, 6.15, 8.88], [0.0, 3.28, 9.24], [3.68, 10.12, 9.2], [1.47, 5.23, 10.64], [2.25, 7.93, 10.41], [5.12, 7.93, 10.41], [5.89, 5.23, 10.64], [0.0, 9.17, 10.95], [3.68, 3.81, 11.17], [7.36, 3.81, 11.13], [3.68, 9.24, 10.79], [5.9, 2.68, 11.44], [5.1, 0.07, 11.47], [2.26, 0.07, 11.46], [1.46, 2.67, 11.44], [5.52, 6.51, 12.87], [1.84, 6.51, 12.87], [5.52, 1.3, 12.87], [1.84, 1.3, 12.87], [0.0, 7.81, 12.87], [3.68, 5.21, 12.87], [3.68, 2.01, 12.87], [0.0, 0.6, 12.87], [3.68, 8.41, 12.87], [0.0, 4.61, 12.87], [5.1, 0.0, 14.29], [5.94, 2.6, 14.29], [1.42, 2.6, 14.29], [2.26, 0.0, 14.29], [3.68, 3.91, 14.71], [0.0, 9.11, 14.71], [3.68, 9.11, 14.71], [0.0, 3.91, 14.71], [2.26, 7.81, 15.13], [1.42, 5.21, 15.13], [5.94, 5.21, 15.13], [5.1, 7.81, 15.13], [1.84, 1.3, 16.55], [5.52, 1.3, 16.55], [1.84, 6.51, 16.55], [5.52, 6.51, 16.55], [3.68, 2.6, 16.55], [0.0, 0.0, 16.55], [0.0, 7.22, 16.55], [3.68, 5.8, 16.55], [0.0, 3.2, 16.55], [3.68, 9.82, 16.55], [1.42, 5.21, 17.97], [2.26, 7.81, 17.97], [5.1, 7.81, 17.97], [5.94, 5.21, 17.97], [0.0, 9.11, 18.39], [3.68, 3.91, 18.39], [0.0, 3.91, 18.39], [3.68, 9.11, 18.39], [5.94, 2.6, 18.82], [5.1, 0.0, 18.82], [2.26, 0.0, 18.82], [1.42, 2.6, 18.82], [5.46, 6.67, 20.2], [1.86, 6.62, 20.17], [5.57, 1.22, 20.21], [1.93, 1.27, 20.2], [7.36, 7.87, 20.27], [3.67, 5.28, 20.18], [3.7, 2.06, 20.21], [0.02, 0.63, 20.22], [3.65, 8.48, 20.23], [0.04, 4.68, 20.24], [5.08, 0.07, 21.64], [5.94, 2.65, 21.65], [1.46, 2.67, 21.63], [2.25, 0.05, 21.64], [3.7, 3.85, 21.88], [0.0, 9.18, 22.2], [3.66, 9.26, 22.37], [0.02, 3.81, 21.97], [2.21, 7.97, 22.77], [1.52, 5.27, 22.49], [5.84, 5.26, 22.36], [5.08, 7.94, 22.61], [1.85, 1.42, 23.92], [5.48, 1.34, 23.92], [1.74, 6.44, 23.88], [5.58, 6.4, 23.77], [3.67, 2.86, 23.86], [0.0, 0.37, 23.65], [7.32, 7.25, 23.97], [3.67, 6.21, 24.23], [0.1, 3.45, 23.86], [3.68, 10.15, 23.93], [1.44, 5.53, 25.57], [5.91, 5.22, 25.19], [3.74, 4.01, 25.63], [7.25, 3.72, 25.76], [5.87, 2.61, 25.94], [1.51, 2.77, 26.12], [5.27, 5.99, 50.3], [3.37, 5.0, 50.67], [3.32, 8.84, 48.86], [3.27, 6.24, 48.83], [5.17, 7.52, 48.75], [1.51, 7.47, 48.84], [3.27, 4.97, 47.03], [1.45, 6.31, 46.89], [5.12, 6.25, 46.86], [6.98, 4.97, 46.75], [6.97, 8.83, 44.95], [6.98, 6.22, 44.94], [1.42, 7.48, 44.94], [5.17, 7.48, 44.94], [6.98, 4.97, 43.13], [5.14, 6.27, 43.02], [1.46, 6.27, 43.02], [3.3, 4.97, 42.91], [3.29, 8.83, 41.09], [3.3, 6.22, 41.09], [5.1, 7.48, 41.09], [1.49, 7.48, 41.09], [3.3, 4.97, 39.28], [1.46, 6.27, 39.16], [5.14, 6.27, 39.16], [6.98, 4.97, 39.05], [6.97, 8.83, 37.24], [6.98, 6.22, 37.24], [1.42, 7.48, 37.24], [5.17, 7.48, 37.24], [6.98, 4.97, 35.42], [5.14, 6.27, 35.31], [1.46, 6.27, 35.31], [3.3, 4.97, 35.2], [3.25, 8.83, 33.4], [3.31, 6.23, 33.39], [5.09, 7.54, 33.45], [1.47, 7.46, 33.34], [3.38, 4.99, 31.57], [1.54, 6.25, 31.34], [5.18, 6.39, 31.53], [7.0, 5.05, 31.45], [7.17, 8.8, 29.35], [6.9, 6.21, 29.57], [1.47, 7.25, 29.21], [5.26, 7.58, 29.61], [6.49, 4.84, 27.94], [1.0, 6.03, 27.38], [5.27, 0.78, 50.3], [3.37, 10.2, 50.67], [3.32, 3.63, 48.86], [3.27, 1.03, 48.83], [5.17, 2.31, 48.75], [1.51, 2.26, 48.84], [3.27, 10.18, 47.03], [1.45, 1.1, 46.89], [5.12, 1.04, 46.86], [6.98, 10.18, 46.75], [6.97, 3.62, 44.95], [6.98, 1.01, 44.94], [1.42, 2.28, 44.94], [5.17, 2.27, 44.94], [6.98, 10.18, 43.13], [5.14, 1.06, 43.02], [1.46, 1.06, 43.02], [3.3, 10.18, 42.91], [3.29, 3.62, 41.09], [3.3, 1.01, 41.09], [5.1, 2.28, 41.09], [1.49, 2.27, 41.09], [3.3, 10.18, 39.28], [1.46, 1.06, 39.16], [5.14, 1.06, 39.16], [6.98, 10.18, 39.05], [6.97, 3.62, 37.24], [6.98, 1.01, 37.24], [1.42, 2.28, 37.24], [5.17, 2.27, 37.24], [6.98, 10.18, 35.42], [5.14, 1.06, 35.31], [1.46, 1.06, 35.31], [3.3, 10.18, 35.2], [3.34, 3.62, 33.38], [3.31, 1.01, 33.38], [5.14, 2.25, 33.38], [1.51, 2.29, 33.39], [3.3, 10.16, 31.59], [1.46, 1.05, 31.48], [5.21, 0.93, 31.51], [7.07, 10.06, 31.29], [6.82, 3.58, 29.79], [6.99, 0.98, 29.53], [1.38, 2.37, 29.63], [5.14, 2.12, 29.59], [7.07, 10.29, 27.65], [1.11, 1.57, 27.55]], "largest_force_eV_per_A": 0.024}, "notes_on_the_results": {"warnings": ["Ca₂Nb₂O₇'s bare levels, and so the dipole, are those of its partly filled plane, and may be far from a real surface's. So may the line-up, where the crystals hardly bond.", "Cu₃VS₄'s bare levels, and so the dipole, are those of its partly filled plane, and may be far from a real surface's. So may the line-up, where the crystals hardly bond.", "Alone, the slab of Cu₃VS₄ has rearranged, moving an atom of Cu by 4.0 Å. Its bare levels are that slab's, and the work is measured against it.", "The joined cell is the search's own, and wasn't started again from the lower bare film, so it may not be the lowest. A lower one would have a higher work, and could have another line-up and dipole.", "The comparison with measurements had each search's own bare slabs and joined cell, so it doesn't test a work that is found this way."], "why_null": "Values of valence_offset_eV, conduction_offset_eV, interface_dipole_eV and alignment that aren't known to be sound are left out."}, "run_times": ["structure search with the learned potential PET-MAD and D3 (206 atoms): 561 s on 16 vCPUs (AMD EPYC).", "r²SCAN+rVV10 potentials and edges of a bulk crystal in our DFT code, 2 runs (8 to 22 atoms): 8 to 12 s each on 16 vCPUs (AMD EPYC).", "HSE06 band edges of a bulk crystal in our DFT code (22 atoms): 11 s on 60 vCPUs (AMD EPYC).", "HSE06 band edges of a bulk crystal in our DFT code (8 atoms): 13 s on 16 vCPUs (AMD EPYC).", "r²SCAN+rVV10 relaxation of a slab in our DFT code, 3 runs (96 to 206 atoms): 47 to 860 s each on 16 vCPUs (AMD EPYC, Intel Xeon).", "r²SCAN+rVV10 single point of a slab in our DFT code, 3 runs (96 to 206 atoms): 49 to 413 s each on 16 vCPUs (AMD EPYC).", "r²SCAN+rVV10 relaxation of the film that starts from the table's slab in our DFT code (96 atoms): 197 s on 16 vCPUs (Intel Xeon).", "r²SCAN+rVV10 single point of the film that starts from the table's slab in our DFT code (96 atoms): 79 s on 16 vCPUs (Intel Xeon).", "HSE06 band edges of Ca₂Nb₂O₇, at listed points and over the zone, in our DFT code (22 atoms): 20 s on 16 vCPUs (AMD EPYC).", "HSE06 band edges of Cu₃VS₄, at listed points and over the zone, in our DFT code (8 atoms): 15 s on 16 vCPUs (Intel Xeon)."]}